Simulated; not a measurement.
{"series": "The ideal strength of B2 crystals in tension along [2 2 1]", "what_changes": "the crystal", "about": "These values are gathered from the members' own records, and the series may have further members that aren't given here. A pair of members is compared in the methods that have both. The methods disagree on it if two put it in opposite orders, each by more than any stated margin, and it's otherwise too close to tell if one is within that margin. Signs are counted likewise. A percentage is null where the mean size is within the margin. Agreement between methods doesn't show that they're right.", "quantities": [{"quantity": "the peak stress, in GPa", "methods_and_checks": ["The ideal strength is the first peak of the true stress against the engineering strain, along a path that keeps the cell's periodicity and the symmetry that the load leaves. It is an upper bound for a crystal with no defects, and real ones usually fail far below it. Each functional followed its own path in VASP 6.6.1 (a patched build). On the cases calculated so far, the main method missed its check against published measurements, most of them taken from abstracts or at second hand: the limit in tension should be at least the strength of the best whiskers, nanowires and sheets, and was 2.4 times that at the median of 31 axes. But it was over 10% below in 5, mostly fcc metals along [1 1 0], whose measurements are themselves doubtful. Over all, the order was right in 84% of the pairs whose measurements differ by over 30%."], "members": [{"member": "B2 CoAl", "note": "In r²SCAN the path becomes unstable at about 17.0% strain and 32.8 GPa, which is 95% of its highest stress, by a long elastic wave that runs along about (1, 0, 0) in x, y and z and moves the atoms along (0, -0.4, -0.9). Beyond that the crystal would leave this path. It may fail there, or turn into a less symmetric form that carries more, which wasn't followed. At the highest stress, r²SCAN has a state with moments of up to 0.66 μB that is 27.4 meV an atom lower. On the same structure its stress is about 31.5 GPa, against 34.5 without spin. That order isn't included.", "r2SCAN": 34.5, "PBEsol": 30.6, "RPBE": 26.7}, {"member": "B2 NiAl", "note": "In r²SCAN the path becomes unstable at about 9.9% strain and 19.6 GPa, which is 78% of its highest stress, by a soft phonon at q = (0.5, 0.5, 0). Beyond that the crystal would leave this path. It may fail there, or turn into a less symmetric form that carries more, which wasn't followed.", "r2SCAN": 25.2, "PBEsol": 23.0, "RPBE": 19.6}, {"member": "B2 RuAl", "note": "In r²SCAN the path becomes unstable at about 13.8% strain and 25.4 GPa, which is 94% of its highest stress, by a soft phonon at q = (0, 0.5, 0.5). Beyond that the crystal would leave this path. It may fail there, or turn into a less symmetric form that carries more, which wasn't followed. At the highest stress, r²SCAN has a state with moments of up to 0.3 μB that is 2.8 meV an atom lower. On the same structure its stress is about 26.1 GPa, against 27.0 without spin.", "r2SCAN": 27.0, "PBEsol": 26.4, "RPBE": 22.8}, {"member": "B2 RuSi", "note": "In r²SCAN the path becomes unstable at about 7.4% strain and 14.9 GPa, which is 66% of its highest stress, by a soft phonon at Γ. Beyond that the crystal would leave this path. It may fail there, or turn into a less symmetric form that carries more, which wasn't followed.", "r2SCAN": 22.7, "PBEsol": 23.3, "RPBE": 19.5}], "agreement": {"margin": 0.2, "all methods": {"on_each_member's_sign": {"agree": 4, "disagree": 0}, "on_each_pair's_order": {"agree": 5, "disagree": 1}}, "PBEsol against r2SCAN": {"on_each_member's_sign": {"agree": 4, "disagree": 0}, "on_each_pair's_order": {"agree": 5, "disagree": 1}, "mean_difference": -1.52, "mean_absolute_difference_as_percent_of_the_mean_size": 6.7, "mean_absolute_difference_in_changes_between_members_as_percent_of_their_mean_size": 40.6}, "RPBE against r2SCAN": {"on_each_member's_sign": {"agree": 4, "disagree": 0}, "on_each_pair's_order": {"agree": 5, "disagree": 0, "too_close_to_tell": 1}, "mean_difference": -5.2, "mean_absolute_difference_as_percent_of_the_mean_size": 19.0, "mean_absolute_difference_in_changes_between_members_as_percent_of_their_mean_size": 40.9}}}, {"quantity": "the strain at the peak, in per cent", "methods_and_checks": ["The ideal strength is the first peak of the true stress against the engineering strain, along a path that keeps the cell's periodicity and the symmetry that the load leaves. It is an upper bound for a crystal with no defects, and real ones usually fail far below it. Each functional followed its own path in VASP 6.6.1 (a patched build). On the cases calculated so far, the main method missed its check against published measurements, most of them taken from abstracts or at second hand: the limit in tension should be at least the strength of the best whiskers, nanowires and sheets, and was 2.4 times that at the median of 31 axes. But it was over 10% below in 5, mostly fcc metals along [1 1 0], whose measurements are themselves doubtful. Over all, the order was right in 84% of the pairs whose measurements differ by over 30%."], "members": [{"member": "B2 CoAl", "note": "In r²SCAN the path becomes unstable at about 17.0% strain and 32.8 GPa, which is 95% of its highest stress, by a long elastic wave that runs along about (1, 0, 0) in x, y and z and moves the atoms along (0, -0.4, -0.9). Beyond that the crystal would leave this path. It may fail there, or turn into a less symmetric form that carries more, which wasn't followed. At the highest stress, r²SCAN has a state with moments of up to 0.66 μB that is 27.4 meV an atom lower. On the same structure its stress is about 31.5 GPa, against 34.5 without spin. That order isn't included.", "r2SCAN": 25.0, "PBEsol": 22.5, "RPBE": 22.5}, {"member": "B2 NiAl", "note": "In r²SCAN the path becomes unstable at about 9.9% strain and 19.6 GPa, which is 78% of its highest stress, by a soft phonon at q = (0.5, 0.5, 0). Beyond that the crystal would leave this path. It may fail there, or turn into a less symmetric form that carries more, which wasn't followed.", "r2SCAN": 20.0, "PBEsol": 20.0, "RPBE": 20.0}, {"member": "B2 RuAl", "note": "In r²SCAN the path becomes unstable at about 13.8% strain and 25.4 GPa, which is 94% of its highest stress, by a soft phonon at q = (0, 0.5, 0.5). Beyond that the crystal would leave this path. It may fail there, or turn into a less symmetric form that carries more, which wasn't followed. At the highest stress, r²SCAN has a state with moments of up to 0.3 μB that is 2.8 meV an atom lower. On the same structure its stress is about 26.1 GPa, against 27.0 without spin.", "r2SCAN": 17.5, "PBEsol": 17.5, "RPBE": 17.5}, {"member": "B2 RuSi", "note": "In r²SCAN the path becomes unstable at about 7.4% strain and 14.9 GPa, which is 66% of its highest stress, by a soft phonon at Γ. Beyond that the crystal would leave this path. It may fail there, or turn into a less symmetric form that carries more, which wasn't followed.", "r2SCAN": 22.5, "PBEsol": 25.0, "RPBE": 25.0}], "agreement": {"margin": 2.0, "all methods": {"on_each_member's_sign": {"agree": 4, "disagree": 0}, "on_each_pair's_order": {"agree": 5, "disagree": 1}}, "PBEsol against r2SCAN": {"on_each_member's_sign": {"agree": 4, "disagree": 0}, "on_each_pair's_order": {"agree": 5, "disagree": 1}, "mean_difference": 0.0, "mean_absolute_difference_as_percent_of_the_mean_size": 5.9, "mean_absolute_difference_in_changes_between_members_as_percent_of_their_mean_size": 60.0}, "RPBE against r2SCAN": {"on_each_member's_sign": {"agree": 4, "disagree": 0}, "on_each_pair's_order": {"agree": 5, "disagree": 1}, "mean_difference": 0.0, "mean_absolute_difference_as_percent_of_the_mean_size": 5.9, "mean_absolute_difference_in_changes_between_members_as_percent_of_their_mean_size": 60.0}}}]}